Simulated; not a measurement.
{"material": "P6₃mc CdSe(11-20) on P-3m1 Tm₂O₂S(01-11)", "family": "junctions of semiconductors and insulators", "design": {"substrate": "Tm2O2S", "film": "CdSe", "fit": 1}, "method": "One abrupt interface between two stoichiometric slabs in vacuum, at 0 K, with the film strained to the substrate. Indices are on the axes of each space group's standard setting. Each crystal was relaxed beforehand in r²SCAN+rVV10 in VASP. The learned potential PET-MAD ranked its faces and endings, and with D3 chose the arrangement, and but for magnetic metals and some other magnets set the film's thinning and inner displacements and each slab's far face, which DFT holds as they are. r²SCAN+rVV10 in our DFT code (PAW, 480 eV, dipole correction) relaxed up to 6 Å on each side of the interface, and the same atoms of each slab alone, for up to three pairs of endings. The values are those of the pair with the highest work of separation less the cost of its two cuts, which is the potential's less what the bare slabs gain in DFT. Band edges are those of the unstrained bulk crystals in HSE06, plus any spin–orbit shift from r²SCAN in VASP, lined up by the atoms' potentials in each slab's middle, and followed to the interface along any field there.", "check_against_measurements": {"summary": "The valence offsets were compared with published measurements on 103 pairs, whatever face was measured, and the conduction offsets on 40, many of them derived from measured gaps. They were 0.91 and 0.93 eV off (root mean square). Half of the valence offsets were within 0.38 eV, but 19 missed by over 1 eV, and the worst by 3.9 eV. Sorted afterwards, those with a face that is said to be made neutral by a partly filled plane, or with a warning of a field, did no better than predicting no change, and those with a gap of over 6 eV were about 1.2 eV off. The work and the dipole are unchecked. About a fifth of the library was added after this comparison: most of its magnets, ordered alloys and semimetals, every crystal of over 24 atoms, and those with Pr, Nd or a noble gas.", "properties": {"valence offset": {"bar": "missed, with a mean error in a change of 0.92 eV, against a bar of 0.35 and 1.76 for predicting no change", "least_change_taken_as_resolved": "0.95 eV"}, "conduction offset": {"bar": "missed, with a mean error in a change of 0.70 eV, against a bar of 0.35 and 1.42 for predicting no change", "least_change_taken_as_resolved": "0.95 eV"}}}, "known_limit": "Where our DFT code holds a lanthanide's 4f shell in the core, it uses pslibrary's PAW files with an added f projector. That projector was set by agreement with VASP, so a repeat in VASP isn't wholly independent.", "warnings": ["The 4f electrons of Tm are held in the core, as for a trivalent atom, by pslibrary's PAW files with an added f projector that was set by agreement with VASP.", "Nothing tests how far the two crystals would react in time, or whether this interface could be grown. Other faces, endings or oxygen contents can give very different values."], "substrate": {"formula": "Tm2O2S", "space_group": "P-3m1", "lattice_lengths_A": [3.705, 3.705, 6.474], "face": "(01-11)", "cells_in_the_ending": 1, "outer_planes_before_relaxing": "O, Tm₂S at 0.9 Å, O at 1.7 Å, O at 2.9 Å", "on_the_relaxed_bare_face": "each element's outermost atom lies at a depth of 0.0 Å for O, 0.6 Å for S and 0.6 Å for Tm", "hse06_gap_eV": 4.13, "r2scan_rvv10_gap_without_spin_orbit_coupling_eV": 3.45, "spin_orbit_coupling_included": true, "bare_ionisation_energy_eV": 6.07, "bare_electron_affinity_eV": 1.94}, "film": {"formula": "CdSe", "space_group": "P6_3mc", "lattice_lengths_A": [4.328, 4.328, 7.049], "face": "(11-20)", "cells_in_the_ending": 1, "outer_planes_before_relaxing": "Cd₂Se₂, Cd₂Se₂ at 2.2 Å", "on_the_relaxed_bare_face": "each element's outermost atom lies at a depth of 0.0 Å for Se and 0.7 Å for Cd", "note": "The lattice lengths are the unstrained crystal's, and the bare levels the strained film's.", "hse06_gap_eV": 1.46, "r2scan_rvv10_gap_without_spin_orbit_coupling_eV": 1.08, "spin_orbit_coupling_included": true, "bare_ionisation_energy_eV": 6.14, "bare_electron_affinity_eV": 4.69}, "fit": "2 cells of CdSe(11-20) on 4 of Tm₂O₂S(01-11), with [1-100] along [2-1-10], in 107.1 Å² and 228 atoms; the film is strained by +2.5% and −1.1% in the plane and −0.5% along its normal", "values": {"valence_offset_eV": 0.51, "conduction_offset_eV": -2.17, "work_of_separation_J_per_m2": 0.45, "shortest_distance_across_A": 2.32, "interface_dipole_eV": 0.58, "alignment": "straddling (type I), with the lower conduction edge in CdSe and the higher valence edge in CdSe"}, "standard_errors": {}, "definitions": {"valence_offset_eV": "The film's valence edge less the substrate's.", "conduction_offset_eV": "The film's conduction edge less the substrate's.", "work_of_separation_J_per_m2": "The energy to part the interface into two relaxed slabs, with the film still strained.", "shortest_distance_across_A": "The shortest distance between an atom of the substrate and one of the film.", "interface_dipole_eV": "How far joining raises the film's levels against the substrate's, from where a common vacuum level puts them."}, "search": ["the learned potential PET-MAD, with D3's dispersion, relaxed 32 placings, and has a work of separation of 0.47 J/m² for this one", "Tm₂O₂S ends, before relaxing and in one cell of its face, in O, Tm₂S at 0.9 Å, O at 1.7 Å, O at 2.9 Å", "CdSe ends, before relaxing and in one cell of its face, in Cd₂Se₂, Cd₂Se₂ at 2.2 Å", "the potential has no spin, and was given Y in place of Tm"], "other_endings": [], "bonding": "shortest distance across 2.32 Å (Cd–O, the film's atom first); contacts within 1.17 times their covalent radii and 0.7 Å of both atoms' shortest: Cd–O 1.9 per nm² at 2.32–2.45 Å, Cd–S 0.9 per nm² at 2.73 Å, Se–Tm 3.7 per nm² at 2.97–3.22 Å", "structure": {"cell_A": [[-7.411, 0.0, 0.0], [0.0, -14.451, 0.0], [0.0, 0.0, 57.6]], "symbols": "O Tm S Tm O O Tm S Tm O O Tm S Tm O O Tm S Tm O O Tm S Tm O O Tm S Tm O O Tm S Tm O O Tm S Tm O O Tm S Tm O O Tm S Tm O O Tm S Tm O O Tm S Tm O O Tm S Tm O O Tm S Tm O O Tm S Tm O O Tm S Tm O O Tm S Tm O O Tm S Tm O O Tm S Tm O O Tm S Tm O O Tm S Tm O O Tm S Tm O O Tm S Tm O O Tm S Tm O O Tm S Tm O O Tm S Tm O O Tm S Tm O O Tm S Tm O Cd Cd Se Se Cd Cd Se Se Cd Cd Se Se Cd Cd Se Se Cd Cd Se Se Cd Cd Se Se Cd Cd Se Se Cd Cd Se Se Cd Cd Se Se Cd Cd Se Se Cd Cd Se Se Cd Cd Se Se Cd Cd Se Se Cd Cd Se Se Cd Cd Se Se Cd Cd Se Se Cd Cd Se Se Cd Cd Se Se Cd Cd Se Se Cd Cd Se Se Cd Cd Se Se Cd Cd Se Se", "substrate_atoms": 140, "positions_from_the_learned_potential_A": [[-3.71, -2.66, 7.28], [-1.85, -3.68, 7.93], [-3.7, -5.9, 7.9], [-3.71, -0.74, 8.32], [-1.85, -1.71, 9.06], [-1.85, -4.21, 10.12], [-3.71, -5.21, 10.87], [-3.71, -0.08, 11.06], [-1.85, -2.2, 11.22], [-3.7, -3.21, 11.93], [-3.71, -5.65, 13.16], [-1.85, -6.63, 13.86], [-1.85, -1.52, 14.01], [-3.71, -3.64, 14.15], [-1.85, -4.63, 14.86], [-1.85, -7.08, 16.03], [-1.85, -0.83, 16.74], [-3.71, -2.95, 16.88], [-1.85, -5.07, 17.03], [-3.71, -6.05, 17.73], [-1.85, -1.27, 18.91], [-3.71, -2.26, 19.61], [-1.85, -4.38, 19.76], [-3.71, -6.49, 19.9], [-3.71, -0.25, 20.61], [-3.7, -2.7, 21.83], [-1.84, -3.7, 22.58], [-3.71, -5.8, 22.69], [-3.7, -0.7, 22.84], [-1.9, -1.68, 23.67], [-1.79, -4.18, 24.77], [-3.73, -5.16, 25.36], [-5.54, -7.22, 25.77], [-1.9, -2.2, 25.91], [-3.77, -3.24, 26.31], [-1.85, -9.89, 7.28], [-0.0, -10.9, 7.93], [-1.85, -13.12, 7.9], [-1.85, -7.96, 8.32], [-7.41, -8.94, 9.06], [-7.41, -11.43, 10.12], [-1.85, -12.43, 10.87], [-1.85, -7.3, 11.06], [-7.41, -9.43, 11.22], [-1.85, -10.44, 11.93], [-1.85, -12.88, 13.16], [-7.41, -13.86, 13.86], [-0.0, -8.75, 14.01], [-1.85, -10.87, 14.15], [-7.41, -11.85, 14.86], [-0.0, -14.3, 16.03], [-7.41, -8.06, 16.74], [-1.85, -10.18, 16.88], [-0.0, -12.3, 17.03], [-1.85, -13.28, 17.73], [-0.0, -8.5, 18.91], [-1.85, -9.48, 19.61], [-0.0, -11.6, 19.76], [-1.85, -13.72, 19.9], [-1.85, -7.48, 20.61], [-1.85, -9.93, 21.83], [-7.41, -10.93, 22.54], [-1.86, -13.05, 22.74], [-1.86, -7.92, 22.89], [-7.4, -8.92, 23.6], [-0.0, -11.4, 24.71], [-1.8, -12.36, 25.56], [-3.72, -14.35, 26.15], [-7.37, -9.39, 25.78], [-1.77, -10.38, 26.54], [-7.41, -2.66, 7.28], [-5.56, -3.68, 7.93], [-7.41, -5.9, 7.9], [-0.0, -0.74, 8.32], [-5.56, -1.71, 9.06], [-5.56, -4.21, 10.12], [-7.41, -5.21, 10.87], [-7.41, -0.08, 11.06], [-5.56, -2.2, 11.22], [-7.41, -3.21, 11.93], [-0.0, -5.65, 13.16], [-5.56, -6.63, 13.86], [-5.56, -1.52, 14.01], [-0.0, -3.64, 14.15], [-5.56, -4.63, 14.86], [-5.56, -7.08, 16.03], [-5.56, -0.83, 16.74], [-0.0, -2.95, 16.88], [-5.56, -5.07, 17.03], [-7.41, -6.05, 17.73], [-5.56, -1.27, 18.91], [-7.41, -2.26, 19.61], [-5.56, -4.38, 19.76], [-0.0, -6.49, 19.9], [-7.41, -0.25, 20.61], [-0.01, -2.68, 21.85], [-5.58, -3.7, 22.55], [-0.01, -5.83, 22.7], [-0.01, -0.68, 22.92], [-5.52, -1.68, 23.64], [-5.68, -4.18, 24.72], [-0.02, -5.18, 25.6], [-1.88, -7.24, 25.72], [-5.58, -2.19, 25.81], [-7.4, -3.14, 26.65], [-5.56, -9.89, 7.28], [-3.71, -10.9, 7.93], [-5.56, -13.12, 7.9], [-5.56, -7.96, 8.32], [-3.71, -8.94, 9.06], [-3.7, -11.43, 10.12], [-5.56, -12.43, 10.87], [-5.56, -7.3, 11.06], [-3.7, -9.43, 11.22], [-5.56, -10.44, 11.93], [-5.56, -12.88, 13.16], [-3.71, -13.86, 13.86], [-3.71, -8.75, 14.01], [-5.56, -10.87, 14.15], [-3.71, -11.85, 14.86], [-3.71, -14.3, 16.03], [-3.71, -8.06, 16.74], [-5.56, -10.18, 16.88], [-3.71, -12.3, 17.03], [-5.56, -13.28, 17.73], [-3.71, -8.5, 18.91], [-5.56, -9.48, 19.61], [-3.71, -11.6, 19.76], [-5.56, -13.72, 19.9], [-5.56, -7.48, 20.61], [-5.55, -9.93, 21.83], [-3.7, -10.92, 22.59], [-5.54, -13.05, 22.74], [-5.55, -7.92, 22.88], [-3.71, -8.92, 23.63], [-3.66, -11.41, 24.78], [-5.56, -12.35, 25.51], [-7.4, -0.06, 25.68], [-3.7, -9.41, 25.9], [-5.58, -10.42, 26.46], [-2.68, -14.08, 49.63], [-1.06, -3.24, 49.63], [-3.23, -2.04, 50.32], [-0.5, -5.66, 50.32], [-6.79, -13.71, 48.1], [-4.34, -2.87, 48.09], [-6.84, -1.96, 48.01], [-4.3, -5.57, 48.01], [-3.09, -13.72, 45.83], [-0.64, -2.89, 45.84], [-3.12, -1.94, 45.9], [-0.61, -5.56, 45.9], [-6.81, -13.69, 43.73], [-4.33, -2.86, 43.73], [-6.81, -1.92, 43.73], [-4.33, -5.53, 43.73], [-3.1, -13.69, 41.57], [-0.63, -2.86, 41.57], [-3.11, -1.92, 41.57], [-0.63, -5.53, 41.57], [-6.81, -13.69, 39.42], [-4.33, -2.86, 39.42], [-6.81, -1.92, 39.42], [-4.33, -5.53, 39.42], [-3.1, -13.69, 37.26], [-0.63, -2.86, 37.27], [-3.11, -1.92, 37.27], [-0.63, -5.53, 37.26], [-6.81, -13.69, 35.11], [-4.33, -2.86, 35.11], [-6.81, -1.92, 35.11], [-4.33, -5.53, 35.11], [-3.11, -13.65, 32.93], [-0.51, -2.86, 32.91], [-2.96, -1.86, 33.1], [-0.58, -5.54, 32.92], [-6.82, -13.65, 30.71], [-4.12, -2.8, 30.96], [-6.57, -1.87, 30.84], [-4.29, -5.46, 30.93], [-2.82, -13.94, 28.77], [-0.35, -3.18, 28.93], [-2.7, -2.05, 28.93], [-0.3, -5.76, 28.62], [-2.68, -6.86, 49.63], [-1.06, -10.47, 49.63], [-3.23, -9.27, 50.32], [-0.5, -12.88, 50.32], [-6.79, -6.48, 48.1], [-4.34, -10.1, 48.09], [-6.84, -9.18, 48.01], [-4.3, -12.8, 48.01], [-3.09, -6.5, 45.83], [-0.64, -10.11, 45.84], [-3.12, -9.17, 45.9], [-0.61, -12.78, 45.9], [-6.81, -6.47, 43.73], [-4.33, -10.08, 43.73], [-6.81, -9.14, 43.73], [-4.33, -12.76, 43.73], [-3.1, -6.47, 41.57], [-0.63, -10.08, 41.57], [-3.11, -9.14, 41.57], [-0.63, -12.76, 41.57], [-6.81, -6.47, 39.42], [-4.33, -10.08, 39.42], [-6.81, -9.14, 39.42], [-4.33, -12.76, 39.42], [-3.1, -6.47, 37.26], [-0.63, -10.08, 37.27], [-3.11, -9.14, 37.27], [-0.63, -12.76, 37.26], [-6.81, -6.47, 35.11], [-4.33, -10.08, 35.11], [-6.81, -9.14, 35.11], [-4.33, -12.76, 35.11], [-3.05, -6.5, 33.04], [-0.69, -10.1, 33.0], [-3.18, -9.17, 32.94], [-0.61, -12.77, 32.92], [-6.65, -6.63, 30.88], [-4.59, -10.17, 30.91], [-7.05, -9.23, 30.74], [-4.29, -12.8, 30.69], [-2.61, -6.56, 29.29], [-1.43, -10.26, 28.95], [-3.6, -8.88, 28.84], [-0.55, -12.64, 28.53]], "relaxed_positions_A": [[-3.71, -2.66, 7.28], [-1.85, -3.68, 7.93], [-3.7, -5.9, 7.9], [-3.71, -0.74, 8.32], [-1.85, -1.71, 9.06], [-1.85, -4.21, 10.12], [-3.71, -5.21, 10.87], [-3.71, -0.08, 11.06], [-1.85, -2.2, 11.22], [-3.7, -3.21, 11.93], [-3.71, -5.65, 13.16], [-1.85, -6.63, 13.86], [-1.85, -1.52, 14.01], [-3.71, -3.64, 14.15], [-1.85, -4.63, 14.86], [-1.85, -7.08, 16.03], [-1.85, -0.83, 16.74], [-3.71, -2.95, 16.88], [-1.85, -5.07, 17.03], [-3.71, -6.05, 17.73], [-1.85, -1.27, 18.91], [-3.71, -2.26, 19.61], [-1.85, -4.38, 19.76], [-3.71, -6.49, 19.9], [-3.71, -0.25, 20.61], [-3.7, -2.69, 21.78], [-1.84, -3.67, 22.49], [-3.71, -5.78, 22.6], [-3.7, -0.71, 22.77], [-1.89, -1.67, 23.54], [-1.79, -4.16, 24.62], [-3.74, -5.12, 25.18], [-5.54, -7.2, 25.6], [-1.89, -2.22, 25.7], [-3.77, -3.18, 26.04], [-1.85, -9.89, 7.28], [-0.0, -10.9, 7.93], [-1.85, -13.12, 7.9], [-1.85, -7.96, 8.32], [-7.41, -8.94, 9.06], [-7.41, -11.43, 10.12], [-1.85, -12.43, 10.87], [-1.85, -7.3, 11.06], [-7.41, -9.43, 11.22], [-1.85, -10.44, 11.93], [-1.85, -12.88, 13.16], [-7.41, -13.86, 13.86], [0.0, -8.75, 14.01], [-1.85, -10.87, 14.15], [-7.41, -11.85, 14.86], [0.0, -14.3, 16.03], [-7.41, -8.06, 16.74], [-1.85, -10.18, 16.88], [0.0, -12.3, 17.03], [-1.85, -13.28, 17.73], [0.0, -8.5, 18.91], [-1.85, -9.48, 19.61], [0.0, -11.6, 19.76], [-1.85, -13.72, 19.9], [-1.85, -7.48, 20.61], [-1.85, -9.92, 21.78], [-7.41, -10.9, 22.45], [-1.86, -13.04, 22.65], [-1.85, -7.92, 22.8], [-7.41, -8.91, 23.47], [0.0, -11.38, 24.57], [-1.78, -12.32, 25.37], [-3.72, -14.31, 25.94], [-7.36, -9.39, 25.59], [-1.76, -10.34, 26.31], [-7.41, -2.66, 7.28], [-5.56, -3.68, 7.93], [-7.41, -5.9, 7.9], [-0.0, -0.74, 8.32], [-5.56, -1.71, 9.06], [-5.56, -4.21, 10.12], [-7.41, -5.21, 10.87], [-7.41, -0.08, 11.06], [-5.56, -2.2, 11.22], [-7.41, -3.21, 11.93], [0.0, -5.65, 13.16], [-5.56, -6.63, 13.86], [-5.56, -1.52, 14.01], [0.0, -3.64, 14.15], [-5.56, -4.63, 14.86], [-5.56, -7.08, 16.03], [-5.56, -0.83, 16.74], [0.0, -2.95, 16.88], [-5.56, -5.07, 17.03], [-7.41, -6.05, 17.73], [-5.56, -1.27, 18.91], [-7.41, -2.26, 19.61], [-5.56, -4.38, 19.76], [0.0, -6.49, 19.9], [-7.41, -0.25, 20.61], [-0.01, -2.68, 21.8], [-5.59, -3.67, 22.46], [-0.01, -5.82, 22.63], [-0.01, -0.69, 22.83], [-5.53, -1.67, 23.5], [-5.68, -4.17, 24.57], [-0.02, -5.16, 25.4], [-1.89, -7.21, 25.58], [-5.6, -2.21, 25.61], [-7.41, -3.14, 26.42], [-5.56, -9.89, 7.28], [-3.71, -10.9, 7.93], [-5.56, -13.12, 7.9], [-5.56, -7.96, 8.32], [-3.71, -8.94, 9.06], [-3.7, -11.43, 10.12], [-5.56, -12.43, 10.87], [-5.56, -7.3, 11.06], [-3.7, -9.43, 11.22], [-5.56, -10.44, 11.93], [-5.56, -12.88, 13.16], [-3.71, -13.86, 13.86], [-3.71, -8.75, 14.01], [-5.56, -10.87, 14.15], [-3.71, -11.85, 14.86], [-3.71, -14.3, 16.03], [-3.71, -8.06, 16.74], [-5.56, -10.18, 16.88], [-3.71, -12.3, 17.03], [-5.56, -13.28, 17.73], [-3.71, -8.5, 18.91], [-5.56, -9.48, 19.61], [-3.71, -11.6, 19.76], [-5.56, -13.72, 19.9], [-5.56, -7.48, 20.61], [-5.55, -9.92, 21.78], [-3.69, -10.89, 22.5], [-5.54, -13.03, 22.65], [-5.55, -7.92, 22.8], [-3.71, -8.91, 23.5], [-3.64, -11.39, 24.64], [-5.55, -12.3, 25.31], [-7.4, -0.05, 25.54], [-3.7, -9.41, 25.7], [-5.56, -10.37, 26.21], [-2.67, -14.09, 49.43], [-1.05, -3.26, 49.44], [-3.22, -2.06, 50.12], [-0.49, -5.67, 50.12], [-6.78, -13.72, 47.9], [-4.33, -2.88, 47.9], [-6.83, -1.97, 47.82], [-4.29, -5.58, 47.81], [-3.08, -13.74, 45.64], [-0.63, -2.9, 45.64], [-3.11, -1.96, 45.7], [-0.6, -5.57, 45.7], [-6.8, -13.71, 43.53], [-4.32, -2.87, 43.53], [-6.8, -1.93, 43.53], [-4.32, -5.54, 43.53], [-3.09, -13.71, 41.38], [-0.62, -2.87, 41.38], [-3.1, -1.93, 41.38], [-0.62, -5.54, 41.38], [-6.8, -13.71, 39.22], [-4.32, -2.87, 39.23], [-6.8, -1.93, 39.23], [-4.32, -5.54, 39.22], [-3.09, -13.71, 37.07], [-0.62, -2.87, 37.07], [-3.1, -1.93, 37.07], [-0.62, -5.54, 37.07], [-6.8, -13.71, 34.92], [-4.32, -2.87, 34.92], [-6.8, -1.93, 34.92], [-4.32, -5.54, 34.92], [-3.11, -13.65, 32.72], [-0.5, -2.86, 32.71], [-2.95, -1.86, 32.92], [-0.56, -5.55, 32.73], [-6.85, -13.65, 30.52], [-4.09, -2.82, 30.78], [-6.55, -1.87, 30.65], [-4.23, -5.48, 30.71], [-2.87, -13.96, 28.51], [-0.33, -3.16, 28.72], [-2.69, -2.07, 28.72], [-0.24, -5.74, 28.42], [-2.67, -6.87, 49.43], [-1.05, -10.48, 49.44], [-3.22, -9.28, 50.12], [-0.49, -12.9, 50.12], [-6.78, -6.5, 47.9], [-4.33, -10.11, 47.9], [-6.83, -9.2, 47.82], [-4.29, -12.81, 47.81], [-3.08, -6.51, 45.64], [-0.63, -10.12, 45.64], [-3.11, -9.18, 45.7], [-0.6, -12.8, 45.7], [-6.8, -6.48, 43.53], [-4.32, -10.09, 43.53], [-6.8, -9.16, 43.53], [-4.32, -12.77, 43.53], [-3.09, -6.48, 41.38], [-0.62, -10.09, 41.38], [-3.1, -9.16, 41.38], [-0.62, -12.77, 41.38], [-6.8, -6.48, 39.22], [-4.32, -10.09, 39.23], [-6.8, -9.16, 39.23], [-4.32, -12.77, 39.22], [-3.09, -6.48, 37.07], [-0.62, -10.09, 37.07], [-3.1, -9.16, 37.07], [-0.62, -12.77, 37.07], [-6.8, -6.48, 34.92], [-4.32, -10.09, 34.92], [-6.8, -9.16, 34.92], [-4.32, -12.77, 34.92], [-3.03, -6.51, 32.84], [-0.69, -10.11, 32.81], [-3.18, -9.18, 32.75], [-0.6, -12.77, 32.74], [-6.62, -6.62, 30.7], [-4.6, -10.17, 30.72], [-7.06, -9.23, 30.54], [-4.31, -12.81, 30.48], [-2.56, -6.6, 29.04], [-1.46, -10.27, 28.74], [-3.62, -8.9, 28.63], [-0.58, -12.65, 28.34]], "largest_force_eV_per_A": 0.023}, "run_times": ["structure search with the learned potential PET-MAD and D3 (228 atoms): 355 s on 16 vCPUs (AMD EPYC).", "r²SCAN+rVV10 potentials and edges of a bulk crystal in our DFT code, 2 runs (4 to 5 atoms): 6 to 8 s each on 16 vCPUs (AMD EPYC, Intel Xeon).", "HSE06 band edges of a bulk crystal in our DFT code (5 atoms): 21 s on 16 vCPUs (AMD EPYC).", "HSE06 band edges of a bulk crystal in our DFT code (4 atoms): 26 s on 16 vCPUs (Intel Xeon).", "r²SCAN+rVV10 relaxation of a slab in our DFT code, 3 runs (88 to 228 atoms): 57 to 1,621 s each on 16 vCPUs (AMD EPYC).", "r²SCAN+rVV10 single point of a slab in our DFT code (228 atoms): 534 s on 60 vCPUs (Intel Xeon).", "r²SCAN+rVV10 single point of a slab in our DFT code, 2 runs (88 to 140 atoms): 165 to 418 s each on 16 vCPUs (Intel Xeon)."]}